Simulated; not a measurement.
{"formula": "Sr3AlP3", "space_group": "Pnma", "property": "lattice thermal conductivity", "of": {"temperature_K": 300}, "method": {"name": "the phonons' Boltzmann equation with three-phonon, four-phonon and isotope scattering, and wave-like tunnelling between branches, on forces from r²SCAN+rVV10", "program": "The DFT code, phono3py 4.13 and FourPhonon 1.3, with our own scripts for the force constants", "known_error": "In our test of r²SCAN near 300 K on 44 crystals that are bonded in three dimensions, it lay typically 13% above single crystals' measured values and 50% above polycrystals', and one in ten was off by a factor of 2."}, "notes": ["The crystal is taken as perfectly ordered, and any mixing of its elements on one kind of site, as in a solid solution, would usually lower the conductivity, and greatly if their masses differ widely.", "The conductivity is a mean over directions, for the perfect lattice as it is at 0 K, whether or not that survives to this temperature.", "The force constants were fitted to the forces in 50 randomly displaced supercells, with Born charges found by perturbation theory with r²SCAN.", "The strongest bonds set the cubic forces' share, which says little of a loosely held atom.", "The carriers' medians are weighted by the heat that each mode carries, and that of the free path needn't be the product of the other two. These medians follow whichever modes still carry the heat, so more scattering can raise them.", "The carriers' speed along a direction is only its part that way, and the figures that name no direction are of the mean.", "Branches are counted from the lowest at each wavevector.", "The phonons' mesh has 195 wavevectors, and a listed mode's share of the heat is that of all its equivalent wavevectors together. The modes nearest Γ also stand for the longer waves that the mesh misses, so their shares, and those of the lowest frequencies, depend on the mesh.", "Tunnelling between branches is in the conductivity, and is left out of the shares of the heat and of the medians.", "An element's sites are numbered in the order in which the structure lists them.", "Wavevectors q are in the reciprocal axes of the conventional cell."], "caution": "The crystal's structure or ground state is in some doubt; see the notes after the results.", "structure": {"cell": {"a": 12.731, "b": 4.245, "c": 13.507}, "sites": [["Sr", "4c", 0.0798, 0.25, 0.1038], ["Sr", "4c", 0.276, 0.25, 0.2953], ["Sr", "4c", 0.3635, 0.25, -0.0005], ["Al", "4c", 0.0565, 0.25, 0.7049], ["P", "4c", 0.0375, 0.25, 0.3446], ["P", "4c", 0.0887, 0.25, 0.8794], ["P", "4c", 0.2293, 0.25, 0.6286]], "relaxed_in": "r²SCAN+rVV10", "starting_structure": "a guess, made by putting other elements into another crystal's structure, and relaxing or resizing it with learned potentials"}, "values": {"conductivity_W_per_m_K": 2.7, "conductivity_by_axis_W_per_m_K": {"a": 1.8, "b": 4.2, "c": 2.0}, "isotopically_pure_conductivity_W_per_m_K": 2.7, "conductivity_in_100_nm_grains_W_per_m_K": 1.9, "conductivity_by_axis_within_one_100_nm_grain_W_per_m_K": {"a": 1.1, "b": 3.2, "c": 1.3}, "frequency_below_which_heat_is_carried_in_100_nm_grains_cm-1": {"50%": 63, "90%": 184}, "percent_of_heat_by_the_lowest_three_branches_in_100_nm_grains": 39, "lattice_thermal_diffusivity_mm2_per_s": 1.8, "isochoric_heat_capacity_MJ_per_m3_K": 1.47, "heat_carriers": {"median_free_path_nm": 27, "median_speed_km_per_s": 2.3, "median_lifetime_ps": 12, "percent_of_heat_capacity_that_carries_half_the_heat": 0.92}, "heat_carriers_along_the_best_direction": {"median_speed_km_per_s": 1.6, "median_lifetime_ps": 7.5, "percent_of_heat_capacity_that_carries_half_the_heat": 1.8}, "heat_carriers_along_the_worst_direction": {"median_speed_km_per_s": 2.2, "median_lifetime_ps": 18, "percent_of_heat_capacity_that_carries_half_the_heat": 0.18}, "frequency_below_which_heat_is_carried_cm-1": {"50%": 50, "90%": 141}, "percent_of_heat_by_frequency_cm-1": {"0 to 25": 20, "25 to 50": 30, "50 to 75": 24, "75 to 100": 10, "100 to 125": 5, "125 to 150": 2, "150 to 175": 1, "175 to 200": 3, "200 to 225": 1, "over 225": 4}, "percent_of_heat_by_branch": {"1": 20, "2": 18, "3": 15, "4": 4, "5": 5, "6": 3, "7 to 84": 35}, "modes_that_carry_the_most_heat": [{"branch": 3, "at": "q = (0, 1/13, 0)", "equivalent_wavevectors": 2, "frequency_cm-1": 33, "speed_km_per_s": 5.3, "lifetime_ps": 36, "percent_of_heat": 4.0}, {"branch": 3, "at": "q = (1/5, 0, 0)", "equivalent_wavevectors": 2, "frequency_cm-1": 22, "speed_km_per_s": 3.8, "lifetime_ps": 75, "percent_of_heat": 3.5}, {"branch": 2, "at": "q = (1/5, 0, 0)", "equivalent_wavevectors": 2, "frequency_cm-1": 16, "speed_km_per_s": 2.9, "lifetime_ps": 130, "percent_of_heat": 3.5}, {"branch": 1, "at": "q = (0, 0, 1/3)", "equivalent_wavevectors": 2, "frequency_cm-1": 24, "speed_km_per_s": 2.8, "lifetime_ps": 67, "percent_of_heat": 3.0}, {"branch": 3, "at": "q = (1/5, 1/13, 0)", "equivalent_wavevectors": 4, "frequency_cm-1": 40, "speed_km_per_s": 4.8, "lifetime_ps": 18, "percent_of_heat": 2.7}, {"branch": 1, "at": "q = (1/5, 1/13, 0)", "equivalent_wavevectors": 4, "frequency_cm-1": 21, "speed_km_per_s": 2.4, "lifetime_ps": 61, "percent_of_heat": 2.4}, {"branch": 3, "at": "q = (0, 0, 1/3)", "equivalent_wavevectors": 2, "frequency_cm-1": 39, "speed_km_per_s": 4.1, "lifetime_ps": 22, "percent_of_heat": 2.2}, {"branch": 5, "at": "q = (0, 1/13, 1/3)", "equivalent_wavevectors": 4, "frequency_cm-1": 51, "speed_km_per_s": 4.4, "lifetime_ps": 12, "percent_of_heat": 2.1}], "heat_capacity_weighted_anharmonic_linewidth_percent_of_frequency": 1.6, "cubic_forces_at_classical_thermal_displacements_percent_of_harmonic": 18, "four_phonon_percent_of_heat_carrying_phonons_scattering": 4, "tunnelling_percent_of_conductivity": 7}, "ground_state": {"method": "r²SCAN+rVV10", "program": "dft", "energy_above_hull_meV_per_atom": 17, "magnetic_order": "none"}, "notes_on_the_results": {"notes": ["The conductivity would be 4% higher without four-phonon scattering, and 2% lower in the relaxation-time approximation.", "Our own correction for the longest sound waves, which phono3py's mesh samples poorly, gives 14% of the conductivity.", "The grains' walls are taken to scatter every phonon. The conductivity in grains includes 0.18 W/(m K) of tunnelling, which was calculated again with the walls' scattering added to the modes' widths. The values by axis within one grain include tunnelling.", "Tunnelling isn't calculated again for the mean values without four-phonon scattering and with one isotope of each element, but is held at 0.18 W/(m K).", "By the fitted force constants, the lowest optical mode at Γ is 49 cm⁻¹, with 86% of its kinetic energy on Sr (36% on Sr2 and 31% on Sr3) and 14% on P; and the lowest mode of the waves that double the cell, at q = (1/2, 0, 0), is 34 cm⁻¹, with 78% of its kinetic energy on Sr (36% on Sr3 and 22% on Sr2) and 18% on P. Under 40 cm⁻¹ the fit can be off by tens of cm⁻¹, and can hide a weak instability. A mode can be low because its atoms are heavy, so these shares needn't show which atom is held most loosely.", "A separate calculation of its harmonic spectrum, by frozen waves, found no imaginary mode at its own wavevectors.", "The remaining notes are on the crystal's structure and ground state.", "The crystal lies 17 meV per atom above another structure of this formula, one built by analogy with a form of Sr₃GaP₃, in space group Cmce.", "At its size, the gap in r²SCAN+rVV10 is typically 20 to 40% too narrow, by our tests, and can be under half the real one."]}, "run_times": {"this_property": ["Drawing of randomly displaced supercells: 2 s on 4 vCPUs (AMD EPYC).", "r²SCAN+rVV10 single point, 54 runs: from 11 s (112 atoms, 2 k-points) to 4.2 min (140 atoms, 2×2×2 k-mesh) on 16 vCPUs, summing to 47 min.", "r²SCAN DFPT permittivity and Born charges with their ground state (28 atoms, 32 k-points, 108-point k-mesh for the density and further k-points of its own for the field's response): 2.2 min on 16 vCPUs (AMD EPYC).", "phono3py and FourPhonon, phonon Boltzmann transport with three-phonon scattering and randomly sampled four-phonon processes, after a fit of force constants to given forces (28 atoms, 195 three-phonon q-points): 8.3 min on 16 vCPUs (AMD EPYC).", "Together these used 15 vCPU-hours."]}}